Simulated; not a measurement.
{"material": "amorphous Si₇₂Mg₂₈ oxynitride with 34% N", "family": "silicate, aluminate and oxynitride glasses", "design": {"Al": 0, "Mg": 28, "Sr": 0, "La": 0, "Y": 0, "Sc": 0, "Ta": 0, "Ti": 0, "nitrogen": 34}, "nominal_atomic_percent": {"Si": 29.15, "Mg": 11.34, "O": 39.28, "N": 20.23}, "method": "One small cell of this glass, which a learned potential quenched from the melt. r²SCAN in the DFT code relaxed the atoms without spin, in a cell whose volume the potential had set, and HSE06 was run on the result. A gap lies between a cell's highest filled and lowest empty levels at Γ, so tail and defect states count. The formation energy is from the elements' crystals and O₂ and N₂ molecules, with no correction. The quench is many orders of magnitude faster than any real melt's, and the glass has no hydrogen or pores, so a deposited film may be denser or lighter. This composition may crystallise, unmix or lose nitrogen when it is really melted.", "check_against_measurements": "None of these values has been checked against measurements.", "atoms_in_the_cell": {"Mg": 9, "N": 16, "O": 31, "Si": 23}, "shows_crystalline_order": false, "formation_energy_ev_per_atom": -2.211, "r2scan_gap_ev": 3.167, "hse06_gap_ev": 4.077, "relaxation": {"converged": true, "steps": 7, "energy_change_ev": -0.178, "largest_force_left_ev_per_angstrom": 0.041}, "structure_from_the_learned_potential": {"cubic_cell_side_angstrom": 9.907, "positions_angstrom": {"Mg": [[1.828, 4.225, 7.863], [8.591, 4.228, 6.999], [3.985, 0.048, 2.359], [4.095, 4.464, 0.053], [9.871, 6.717, 5.901], [8.583, 9.295, 2.926], [3.531, 7.35, 8.901], [6.342, 2.258, 2.134], [1.694, 2.651, 2.286]], "N": [[5.966, 1.974, 8.29], [8.117, 9.784, 1.014], [7.725, 2.438, 6.081], [8.525, 0.939, 8.192], [0.549, 4.722, 3.536], [3.057, 5.025, 3.873], [0.599, 8.909, 2.42], [6.59, 6.992, 7.199], [1.885, 6.598, 1.685], [4.749, 0.47, 4.16], [2.393, 2.447, 4.416], [6.497, 7.82, 4.363], [8.224, 5.561, 5.286], [1.213, 1.226, 6.785], [6.458, 9.755, 6.454], [0.627, 1.159, 9.665]], "O": [[2.694, 1.209, 1.526], [4.22, 8.333, 7.45], [5.486, 5.403, 5.3], [2.439, 8.882, 0.304], [2.332, 5.769, 9.084], [7.045, 4.437, 8.452], [6.253, 7.969, 1.682], [7.401, 0.707, 3.954], [3.362, 0.991, 8.813], [4.222, 1.983, 6.323], [9.818, 1.652, 4.284], [1.905, 9.788, 4.567], [7.935, 2.451, 0.363], [7.969, 6.032, 2.711], [2.329, 4.015, 1.065], [9.427, 8.471, 4.83], [5.547, 0.54, 1.344], [0.173, 7.765, 9.798], [5.065, 6.08, 9.312], [9.486, 6.125, 7.729], [1.611, 7.166, 4.385], [9.884, 5.224, 0.306], [6.172, 8.917, 9.098], [1.412, 4.727, 6.079], [8.022, 3.353, 3.49], [3.615, 3.504, 8.323], [5.404, 5.715, 2.766], [0.089, 3.316, 8.042], [5.662, 3.48, 0.693], [7.705, 6.594, 9.644], [4.981, 3.172, 3.883]], "Si": [[0.917, 8.63, 4.032], [9.272, 6.445, 9.281], [4.261, 2.075, 7.951], [1.181, 8.085, 1.126], [1.792, 5.99, 3.255], [5.791, 8.548, 7.532], [2.248, 0.67, 0.056], [4.735, 4.841, 3.975], [1.286, 1.269, 5.183], [6.531, 6.048, 8.656], [6.662, 3.079, 9.394], [6.746, 6.463, 5.572], [4.132, 1.941, 4.725], [6.547, 6.898, 2.844], [6.148, 9.598, 4.76], [7.171, 1.279, 7.199], [8.672, 4.925, 3.746], [1.848, 4.094, 4.694], [0.197, 1.684, 7.975], [8.243, 2.066, 4.572], [6.54, 9.305, 0.727], [8.773, 0.993, 9.893], [1.573, 5.337, 0.559]]}}, "structure_relaxed_by_dft": {"cubic_cell_side_angstrom": 9.907, "positions_angstrom": {"Mg": [[1.82, 4.18, 7.867], [8.708, 4.258, 6.983], [4.033, 0.08, 2.307], [4.113, 4.48, 0.028], [9.649, 6.936, 5.943], [8.69, 9.423, 2.95], [3.548, 7.354, 8.871], [6.439, 2.223, 2.042], [1.737, 2.632, 2.249]], "N": [[5.978, 1.982, 8.271], [8.149, 9.756, 1.038], [7.794, 2.438, 6.093], [8.537, 0.918, 8.19], [0.514, 4.693, 3.519], [2.999, 5.024, 3.952], [0.701, 8.957, 2.44], [6.625, 6.996, 7.2], [1.896, 6.604, 1.725], [4.729, 0.453, 4.143], [2.37, 2.398, 4.361], [6.454, 7.806, 4.367], [8.206, 5.571, 5.296], [1.19, 1.345, 6.768], [6.466, 9.762, 6.442], [0.643, 1.146, 9.648]], "O": [[2.721, 1.195, 1.478], [4.254, 8.333, 7.426], [5.454, 5.398, 5.315], [2.483, 8.858, 0.273], [2.368, 5.765, 9.106], [7.071, 4.448, 8.455], [6.206, 7.962, 1.681], [7.36, 0.718, 3.936], [3.368, 0.991, 8.781], [4.203, 1.983, 6.306], [9.791, 1.563, 4.222], [1.912, 9.737, 4.676], [7.911, 2.403, 0.377], [7.91, 6.009, 2.722], [2.363, 4.025, 1.075], [9.387, 8.582, 4.777], [5.591, 0.535, 1.303], [0.199, 7.778, 9.836], [5.096, 6.103, 9.319], [9.539, 6.188, 7.739], [1.487, 7.132, 4.424], [0.017, 5.237, 0.307], [6.215, 8.911, 9.088], [1.267, 4.51, 6.083], [8.006, 3.343, 3.502], [3.63, 3.51, 8.314], [5.326, 5.721, 2.78], [0.056, 3.329, 8.17], [5.673, 3.483, 0.676], [7.735, 6.606, 9.653], [4.932, 3.188, 3.905]], "Si": [[0.928, 8.635, 4.054], [9.308, 6.464, 9.302], [4.269, 2.084, 7.93], [1.225, 8.106, 1.144], [1.746, 5.977, 3.291], [5.817, 8.55, 7.527], [2.262, 0.651, 0.013], [4.68, 4.844, 4.003], [1.269, 1.245, 5.178], [6.563, 6.05, 8.666], [6.678, 3.084, 9.38], [6.712, 6.448, 5.585], [4.106, 1.928, 4.709], [6.494, 6.89, 2.845], [6.133, 9.591, 4.757], [7.189, 1.284, 7.192], [8.64, 4.921, 3.758], [1.781, 4.028, 4.681], [0.183, 1.718, 7.98], [8.237, 2.044, 4.575], [6.574, 9.283, 0.722], [8.795, 0.947, 9.88], [1.608, 5.35, 0.578]]}}, "run_times": ["a learned potential's quench at 7 K/ps in LAMMPS, 4 melts to a run, 4 runs (398 to 403 atoms): 4,863 to 6,128 s each on 4 vCPUs (AMD EPYC).", "a learned potential's quench of 6 small cells in LAMMPS (79 atoms): 305 s on 4 vCPUs (AMD EPYC).", "r²SCAN relaxation, 6 runs (79 atoms): 28 to 68 s each on 16 vCPUs (AMD EPYC, Intel Xeon).", "r²SCAN single point, 6 runs (79 atoms): 6 to 17 s each on 16 vCPUs (AMD EPYC, Intel Xeon).", "HSE06 single point, 6 runs (79 atoms): 12 to 31 s each on 16 vCPUs (AMD EPYC, Intel Xeon)."]}